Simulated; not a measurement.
{"subject": "Diffusion of the Ru vacancy along the coincidence interface of RuAl(110) with N-terminated TiN(111)", "series": ["Vacancies, alone or with a guest, diffusing along the coincidence interface of RuAl(110) with N-terminated TiN(111), in which the moving element changes", "Diffusion of the Ru vacancy along interfaces of RuAl (CsCl type), in which the liner or cap changes"], "method": "Plane-wave PAW r²SCAN, at a cutoff of 510 eV, with no spin–orbit coupling, zero-point energy, tunnelling or entropy. The periodic cell has 303 sites and one defect, 8.9 Å from its images. Its size is fixed, as are the atoms at its second interface, 12.1 Å away through the RuAl and 8.9 Å on the other side. The perfect crystal's cell has 128 sites, and meshes that are about as dense. A learned potential proposed the defect's forms and the hops between them, some of several atoms at once, from 4.5 Å into the RuAl, where heights are negative, to 1.0 Å beyond the interface. An optimiser of ours then relaxed on r²SCAN's forces the forms that might be lowest, and the forms and saddles of the lowest routes, aiming at 0.03 eV/Å, on 3 k-points and with a Gaussian smearing of 0.25 eV. Those runs had no spin. Hops in which atoms pass from site to site in a ring round the cell, or that take an antisite about half its width from the rest of the defect, were left out. Each relaxed hop was traced from end to end, in steps that move no atom by more than about 1 Å, so a short one may have no points but its ends and its top. No frequencies were calculated. Each energy is a single point on 18 k-points, with a search for lower electronic states, extrapolated from a smearing of 0.15 eV. There the program solves a few k-points and interpolates to the rest, and the search's trials take a coarser mesh. The other methods are such single points on r²SCAN's deciding structures, on 18 k-points, scaled to their own volume of RuAl: PBEsol (480 eV, lengths × 0.9975) and RPBE (480 eV, lengths × 1.0131). Lengths, charges and moments are r²SCAN's. A route is a chain of hops that carries the defect on without end, at least partly along the named direction, and its migration barrier is its highest point over that defect's lowest form. Either element could hop into the vacancy, making antisites near it (up to three in the search's starts), so the defect is any such group that lacks one Ru atom, and it travels whole. Routes that need a second vacancy are left out. The clean interface has the crystal's composition, and a strongly bound defect may mean that a real one doesn't. Each migration barrier counts from the lowest state in its own cell, so where the interface binds the mover it can have a higher one than the crystal and still carry more.", "known_errors": "In random cases without a gap, a second search, twice as hard and on another potential, changed the easiest direction's value by 0.03 eV on average (2% of the mean value), and by over 0.1 eV in 4 of 32, and the other direction's by 0.02 eV on average (1% of the mean value), and by over 0.1 eV in 3 of 32. In tests, mostly of metals' grain boundaries, a new search in a cell of about twice the area changed the easiest direction's value by 0.15 eV on average (8% of the mean value), and by over 0.1 eV in 7 of 12, and the other direction's by 0.13 eV on average (6% of the mean value), and by over 0.1 eV in 3 of 11. One ordered boundary or interface at 0 K isn't a real one, which is more disordered and has many routes. ", "lab_check": "This sort missed its lab check, of activation energies along wires' interfaces. Differences between liners or caps were off by 0.39 eV, or 128% of their measured size. Real liners and caps are often amorphous, and ours are crystals.", "clean_interface": {"method": "r²SCAN", "surface_cells_of_wire_and_partner": [13, 21], "angle_between_their_shortest_lattice_vectors_deg": 11.3, "wire_strain_percent": 0, "partner_principal_strains_percent": [1.7, -1.2], "wire_thickness_A": 12.1, "partner_thickness_A": 8.9, "wire_atoms_in_a_full_layer": 26, "wire_atoms_added_at_the_interface": 0, "wires_outer_layers": [{"atoms": 26, "spacing_from_the_partners_first_layer_A": 1.68}], "pairs_across_the_interface": {"Al-N": {"shortest_A": 1.88, "within_2.3_A": {"pairs_per_nm2": 9.2, "mean_A": 2.01}}, "Al-Ti": {"shortest_A": 2.77, "within_3.37_A": {"pairs_per_nm2": 12.8, "mean_A": 3.13}}, "Ru-N": {"shortest_A": 1.94, "within_2.6_A": {"pairs_per_nm2": 14.1, "mean_A": 2.15}}, "Ru-Ti": {"shortest_A": 2.65, "within_3.67_A": {"pairs_per_nm2": 20.2, "mean_A": 3.22}}}, "work_of_separation_J_m2": 2.64, "work_of_parting_one_layer_within_the_wire_J_m2": 4.56, "found_by": "learned potentials' searches over translations and the number of the wire's formula units, with the lowest forms relaxed in r²SCAN. The orientation and termination were chosen, and the interface was kept sharp."}, "in_the_perfect_crystal": [{"defect": "the Ru vacancy", "searched": {"PET-MAD": {"starts": 131, "forms": 74, "paths": 24}, "r²SCAN": {"forms": 8, "paths": 1}}, "forms": [{"form": "A", "emptiest_Ru_site_before_it_was_emptied": {"neighbours_A": {"Al": [2.58, 2.58, 2.58, 2.58, 2.58, 2.58, 2.58, 2.58], "Ru": [2.98, 2.98, 2.98, 2.98, 2.98, 2.98]}, "next_atom_beyond_those_A": 4.22, "Voronoi_volume_A3": 13.3}, "nearest_atom_to_that_site_now_A": 2.6, "over_the_lowest_form_eV": {"r²SCAN": 0.0}}, {"form": "B", "antisites": ["Al on Ru, 4.2 Å from the empty site", "Ru on Al, 2.6 Å from the empty site"], "element_of_the_empty_site": "Ru", "emptiest_Ru_site_before_it_was_emptied": {"neighbours_A": {"Al": [2.58, 2.58, 2.58, 2.58, 2.58, 2.58, 2.58, 2.58], "Ru": [2.98, 2.98, 2.98, 2.98, 2.98, 2.98]}, "next_atom_beyond_those_A": 4.22, "Voronoi_volume_A3": 13.3}, "nearest_atom_to_that_site_now_A": 2.35, "over_the_lowest_form_eV": {"r²SCAN": 1.75}}, {"form": "C", "antisites": ["Al on Ru, 3.0 Å from the empty site", "Ru on Al, 4.9 Å from the empty site"], "element_of_the_empty_site": "Ru", "emptiest_Ru_site_before_it_was_emptied": {"neighbours_A": {"Al": [2.58, 2.58, 2.58, 2.58, 2.58, 2.58, 2.58, 2.58], "Ru": [2.98, 2.98, 2.98, 2.98, 2.98, 2.98]}, "next_atom_beyond_those_A": 4.22, "Voronoi_volume_A3": 13.3}, "nearest_atom_to_that_site_now_A": 2.6, "over_the_lowest_form_eV": {"r²SCAN": 1.79}}, {"form": "D", "antisites": ["Al on Ru, 3.0 Å from the empty site", "Ru on Al, 2.6 Å from the empty site"], "element_of_the_empty_site": "Ru", "emptiest_Ru_site_before_it_was_emptied": {"neighbours_A": {"Al": [2.58, 2.58, 2.58, 2.58, 2.58, 2.58, 2.58, 2.58], "Ru": [2.98, 2.98, 2.98, 2.98, 2.98, 2.98]}, "next_atom_beyond_those_A": 4.22, "Voronoi_volume_A3": 13.3}, "nearest_atom_to_that_site_now_A": 2.43, "over_the_lowest_form_eV": {"r²SCAN": 1.82}}, {"form": "E", "antisites": ["Al on Ru, 3.0 Å from the empty site", "Ru on Al, 2.6 Å from the empty site"], "element_of_the_empty_site": "Ru", "emptiest_Ru_site_before_it_was_emptied": {"neighbours_A": {"Al": [2.58, 2.58, 2.58, 2.58, 2.58, 2.58, 2.58, 2.58], "Ru": [2.98, 2.98, 2.98, 2.98, 2.98, 2.98]}, "next_atom_beyond_those_A": 4.22, "Voronoi_volume_A3": 13.3}, "nearest_atom_to_that_site_now_A": 2.35, "over_the_lowest_form_eV": {"r²SCAN": 1.85}}, {"form": "F", "antisites": ["Al on Ru, 5.2 Å from the empty site", "Ru on Al, 4.9 Å from the empty site"], "element_of_the_empty_site": "Ru", "emptiest_Ru_site_before_it_was_emptied": {"neighbours_A": {"Al": [2.58, 2.58, 2.58, 2.58, 2.58, 2.58, 2.58, 2.58], "Ru": [2.98, 2.98, 2.98, 2.98, 2.98, 2.98]}, "next_atom_beyond_those_A": 4.22, "Voronoi_volume_A3": 13.3}, "nearest_atom_to_that_site_now_A": 2.41, "over_the_lowest_form_eV": {"r²SCAN": 1.91}}, {"form": "G", "antisites": ["Al on Ru, 5.2 Å from the empty site", "Ru on Al, 2.6 Å from the empty site"], "element_of_the_empty_site": "Ru", "emptiest_Ru_site_before_it_was_emptied": {"neighbours_A": {"Al": [2.58, 2.58, 2.58, 2.58, 2.58, 2.58, 2.58, 2.58], "Ru": [2.98, 2.98, 2.98, 2.98, 2.98, 2.98]}, "next_atom_beyond_those_A": 4.22, "Voronoi_volume_A3": 13.3}, "nearest_atom_to_that_site_now_A": 2.3, "over_the_lowest_form_eV": {"r²SCAN": 1.95}}, {"form": "H", "antisites": ["Al on Ru, 5.2 Å from the empty site", "Ru on Al, 2.6 Å from the empty site"], "element_of_the_empty_site": "Ru", "emptiest_Ru_site_before_it_was_emptied": {"neighbours_A": {"Al": [2.58, 2.58, 2.58, 2.58, 2.58, 2.58, 2.58, 2.58], "Ru": [2.98, 2.98, 2.98, 2.98, 2.98, 2.98]}, "next_atom_beyond_those_A": 4.22, "Voronoi_volume_A3": 13.3}, "nearest_atom_to_that_site_now_A": 2.32, "over_the_lowest_form_eV": {"r²SCAN": 2.03}}], "main_hops": [{"hop": 1, "between_forms": ["A", "A"], "atoms_that_move_A": [["Ru", 2.97]], "Ru_at_the_top": {"neighbours_A": {"Al": [2.38, 2.38, 2.38, 2.38]}, "next_atom_beyond_those_A": 3.29, "Voronoi_volume_A3": 17.7, "Bader_charge_e": -1.57}, "top_over_its_two_ends_eV": {"r²SCAN": [2.11, 2.11]}, "top_over_the_lowest_form_eV": {"r²SCAN": 2.11}}], "lowest_route_in_any_direction": {"hops_in_a_repeat": 1, "repeat_A": 2.98, "highest_hop": 1, "migration_barrier_eV": {"r²SCAN": 2.11, "PBEsol": 2.19, "RPBE": 1.96}}}], "at_the_interface": [{"defect": "the Ru vacancy", "searched": {"PET-MAD": {"starts": 811, "forms": 278, "paths": 483}, "r²SCAN": {"forms": 11, "paths": 10, "further_tops_looked_at": 13}}, "forms": [{"form": "A", "emptiest_Ru_site_before_it_was_emptied": {"height_A": -0.73, "neighbours_A": {"N": [2.08, 2.13]}, "next_atom_beyond_those_A": 2.55, "Voronoi_volume_A3": 12.1}, "nearest_atom_to_that_site_now_A": 2.06, "over_the_lowest_form_eV": {"r²SCAN": 0.0}}, {"form": "B", "emptiest_Ru_site_before_it_was_emptied": {"height_A": -0.63, "neighbours_A": {"N": [2.05, 2.26, 2.44], "Al": [2.56, 2.6, 2.63]}, "next_atom_beyond_those_A": 2.73, "Voronoi_volume_A3": 12.2}, "nearest_atom_to_that_site_now_A": 1.99, "over_the_lowest_form_eV": {"r²SCAN": 0.19}}, {"form": "C", "emptiest_Ru_site_before_it_was_emptied": {"height_A": -0.69, "neighbours_A": {"N": [2.14, 2.17]}, "next_atom_beyond_those_A": 2.54, "Voronoi_volume_A3": 12.4}, "nearest_atom_to_that_site_now_A": 2.14, "over_the_lowest_form_eV": {"r²SCAN": 0.37}}, {"form": "D", "emptiest_Ru_site_before_it_was_emptied": {"height_A": -0.79, "neighbours_A": {"N": [2.03]}, "next_atom_beyond_those_A": 2.47, "Voronoi_volume_A3": 12.8}, "nearest_atom_to_that_site_now_A": 1.97, "over_the_lowest_form_eV": {"r²SCAN": 0.52}}, {"form": "E", "emptiest_Ru_site_before_it_was_emptied": {"height_A": -0.69, "neighbours_A": {"N": [2.13, 2.3, 2.3]}, "next_atom_beyond_those_A": 2.54, "Voronoi_volume_A3": 11.9}, "nearest_atom_to_that_site_now_A": 2.1, "over_the_lowest_form_eV": {"r²SCAN": 0.54}}, {"form": "F", "emptiest_Ru_site_before_it_was_emptied": {"height_A": -0.8, "neighbours_A": {"N": [2.11, 2.32]}, "next_atom_beyond_those_A": 2.58, "Voronoi_volume_A3": 12.4}, "nearest_atom_to_that_site_now_A": 2.11, "over_the_lowest_form_eV": {"r²SCAN": 0.55}}, {"form": "G", "emptiest_Ru_site_before_it_was_emptied": {"height_A": -0.89, "neighbours_A": {"N": [1.98]}, "next_atom_beyond_those_A": 2.52, "Voronoi_volume_A3": 12.3}, "nearest_atom_to_that_site_now_A": 1.91, "over_the_lowest_form_eV": {"r²SCAN": 0.62}}, {"form": "H", "emptiest_Ru_site_before_it_was_emptied": {"height_A": -0.88, "neighbours_A": {"N": [1.98]}, "next_atom_beyond_those_A": 2.53, "Voronoi_volume_A3": 12.8}, "nearest_atom_to_that_site_now_A": 1.92, "over_the_lowest_form_eV": {"r²SCAN": 0.63}}, {"form": "I", "antisites": ["Al on Ru, 4.2 Å from the empty site", "Ru on Al, 2.5 Å from the empty site"], "element_of_the_empty_site": "Ru", "emptiest_Ru_site_before_it_was_emptied": {"height_A": -0.88, "neighbours_A": {"N": [1.98]}, "next_atom_beyond_those_A": 2.53, "Voronoi_volume_A3": 12.8}, "nearest_atom_to_that_site_now_A": 1.92, "over_the_lowest_form_eV": {"r²SCAN": 1.84}}], "main_hops": [{"hop": 1, "between_forms": ["F", "H"], "atoms_that_move_A": [["Ru", 3.27]], "Ru_at_the_top": {"height_A": -0.77, "neighbours_A": {"N": [2.12, 2.21], "Al": [2.36, 2.4, 2.43]}, "next_atom_beyond_those_A": 2.84, "Voronoi_volume_A3": 14.8, "Bader_charge_e": -0.61, "moment_muB": 0.66}, "top_over_its_two_ends_eV": {"r²SCAN": [1.84, 1.76]}, "top_over_the_lowest_form_eV": {"r²SCAN": 2.39}}, {"hop": 2, "between_forms": ["B", "C"], "atoms_that_move_A": [["Ru", 3.2]], "Ru_at_the_top": {"height_A": -1.02, "neighbours_A": {"N": [1.98], "Al": [2.32, 2.32, 2.4]}, "next_atom_beyond_those_A": 2.98, "Voronoi_volume_A3": 15.4, "Bader_charge_e": -0.95}, "top_over_its_two_ends_eV": {"r²SCAN": [2.22, 2.04]}, "top_over_the_lowest_form_eV": {"r²SCAN": 2.41}}, {"hop": 3, "between_forms": ["I", "D"], "atoms_that_move_A": [["Al", 2.42], ["Ru", 2.12]], "Al_at_the_top": {"height_A": -0.86, "neighbours_A": {"N": [1.89]}, "next_atom_beyond_those_A": 2.58, "Voronoi_volume_A3": 13.8, "Bader_charge_e": 1.7, "moment_muB": 0.0}, "top_over_its_two_ends_eV": {"r²SCAN": [0.62, 1.94]}, "top_over_the_lowest_form_eV": {"r²SCAN": 2.47}}, {"hop": 4, "between_forms": ["E", "F"], "atoms_that_move_A": [["Ru", 3.17]], "Ru_at_the_top": {"height_A": -0.83, "neighbours_A": {"N": [2.06, 2.34], "Al": [2.36, 2.38, 2.39]}, "next_atom_beyond_those_A": 2.86, "Voronoi_volume_A3": 15.0, "Bader_charge_e": -0.67, "moment_muB": 0.45}, "top_over_its_two_ends_eV": {"r²SCAN": [2.17, 2.17]}, "top_over_the_lowest_form_eV": {"r²SCAN": 2.71}}], "lowest_route_along_[001]": {"hops_in_a_repeat": 10, "repeat_A": {"[001]": 17.9, "[1-10]": 4.22}, "highest_hop": 4, "migration_barrier_eV": {"r²SCAN": 2.71, "PBEsol": 2.82, "RPBE": 2.46}}, "lowest_route_along_[1-10]": {"hops_in_a_repeat": 10, "repeat_A": {"[001]": 17.9, "[1-10]": 4.22}, "highest_hop": 4, "migration_barrier_eV": {"r²SCAN": 2.71, "PBEsol": 2.82, "RPBE": 2.46}}}], "result": {"in the perfect crystal": {"migration_barrier_eV": {"r²SCAN": 2.11, "PBEsol": 2.19, "RPBE": 1.96}}, "along [001]": {"migration_barrier_eV": {"r²SCAN": 2.71, "PBEsol": 2.82, "RPBE": 2.46}}, "along [1-10]": {"migration_barrier_eV": {"r²SCAN": 2.71, "PBEsol": 2.82, "RPBE": 2.46}}, "segregation_energy_eV_negative_if_bound": {"r²SCAN": -2.06, "PBEsol": -1.91, "RPBE": -1.88}, "easiest_top_over_the_lowest_state_in_the_perfect_crystal_eV": {"r²SCAN": 0.65, "PBEsol": 0.91, "RPBE": 0.58}, "easiest_direction_less_the_perfect_crystal_eV": {"r²SCAN": 0.6, "PBEsol": 0.63, "RPBE": 0.49}, "agreement": "The methods agree on the sign. In r²SCAN, PBEsol and RPBE the migration barrier is higher along the interface. They span 0.14 eV, or 22% of the largest.", "with_the_segregation_energy_counted": {"about": "That difference plus the segregation energy is the change in the activation energy of the flux that this defect carries, while it's dilute and in equilibrium with the perfect crystal. A strongly bound one soon fills its sites, and then gains less. Another defect may carry more.", "easiest_direction_less_the_perfect_crystal_eV": {"r²SCAN": -1.45, "PBEsol": -1.29, "RPBE": -1.39}, "agreement": "The methods agree on the sign. In r²SCAN, PBEsol and RPBE that flux has a lower activation energy along the interface. They span 0.16 eV, or 11% of the largest."}, "log10_rates": {"about": "The common logarithm of (kT/h) exp(−E/kT), per second, with that migration barrier as E. The prefactor is assumed, and entropies and correlation are left out, so it may be off by a few powers of ten. It's for a defect that is already there.", "at_100_C": {"easiest direction": {"r²SCAN": -23.7, "PBEsol": -25.2, "RPBE": -20.3, "spread": 4.9}, "perfect crystal": {"r²SCAN": -15.6, "PBEsol": -16.7, "RPBE": -13.6, "spread": 3.1}}, "at_400_C": {"easiest direction": {"r²SCAN": -7.1, "PBEsol": -8.0, "RPBE": -5.3, "spread": 2.7}, "perfect crystal": {"r²SCAN": -2.7, "PBEsol": -3.2, "RPBE": -1.5, "spread": 1.7}}}}, "structures": {"of": "the Ru vacancy, at the interface, relaxed in r²SCAN", "cell_A": [[-2.9827, 8.4365, 0.0], [-17.8964, -4.2182, 0.0], [0.0428, -0.6317, 20.9972]], "interface_at_z_A": 10.5, "symbols": "Al Al Al Al Al Al Al Al Al Al Al Al Al Ti Ti Ti Ti Ti Ti Ti Ti Ti Ti Ti Ti Ti Ti Ti Ti Ti Ti Ti Ti Ti N N N N N N N N N N N N N N N N N N N N N Ru Ru Ru Ru Ru Ru Ru Ru Ru Ru Ru Ru Ru Al Al Al Al Al Al Al Al Al Al Al Al Al Al Al Al Al Al Al Al Al Al Al Al Al Al Al Al Al Al Al Al Al Al Al Al Al Al Al Al Al Al Al Al Al Al Al Al Al Al Al Al Al Al Al Al Al Al Al Al Al Al Al Al Al N N N N N N N N N N N N N N N N N N N N N Ti Ti Ti Ti Ti Ti Ti Ti Ti Ti Ti Ti Ti Ti Ti Ti Ti Ti Ti Ti Ti N N N N N N N N N N N N N N N N N N N N N Ti Ti Ti Ti Ti Ti Ti Ti Ti Ti Ti Ti Ti Ti Ti Ti Ti Ti Ti Ti Ti N N N N N N N N N N N N N N N N N N N N N Ru Ru Ru Ru Ru Ru Ru Ru Ru Ru Ru Ru Ru Ru Ru Ru Ru Ru Ru Ru Ru Ru Ru Ru Ru Ru Ru Ru Ru Ru Ru Ru Ru Ru Ru Ru Ru Ru Ru Ru Ru Ru Ru Ru Ru Ru Ru Ru Ru Ru Ru Ru Ru Ru Ru Ru Ru Ru Ru Ru Ru Ru Ru Ru", "lowest_form_A": [[4.07, -2.96, 20.23], [7.05, -7.25, 20.27], [7.02, -2.95, 20.13], [10.07, -7.24, 20.22], [9.94, -2.94, 20.15], [10.05, 1.24, 20.07], [12.95, -2.95, 20.23], [12.98, 1.25, 20.24], [15.9, -2.94, 20.19], [15.91, 1.29, 20.24], [18.9, -2.94, 20.0], [1.04, -3.0, 20.2], [4.07, -7.22, 20.16], [9.65, 1.23, 17.33], [9.64, -6.64, 17.4], [6.63, -6.01, 17.51], [14.61, 2.84, 17.38], [14.6, -4.99, 17.34], [11.64, -4.39, 17.37], [8.69, -3.79, 17.4], [5.67, -3.2, 17.34], [4.65, -8.25, 17.39], [19.56, -3.42, 17.26], [16.62, -2.8, 17.28], [13.67, -2.16, 17.41], [10.69, -1.56, 17.45], [7.67, -1.01, 17.46], [4.68, -0.43, 17.42], [3.65, -5.4, 17.45], [18.61, -0.58, 17.48], [15.66, 0.02, 17.44], [12.64, 0.64, 17.35], [2.67, -2.58, 17.34], [17.58, 2.24, 17.33], [12.95, -5.62, 18.62], [10.05, -4.92, 18.53], [7.0, -4.25, 18.61], [17.94, -3.88, 18.43], [14.98, -3.34, 18.5], [12.02, -2.62, 18.53], [9.03, -2.16, 18.51], [5.99, -1.6, 18.4], [4.98, -6.58, 18.49], [2.0, -6.07, 18.4], [16.96, -1.17, 18.32], [13.97, -0.44, 18.32], [10.95, 0.21, 18.43], [7.99, 0.69, 18.52], [8.03, -7.13, 18.57], [3.89, -3.72, 18.49], [0.98, -3.05, 18.32], [15.96, 1.76, 18.38], [12.97, 2.33, 18.62], [3.01, -0.92, 18.32], [3.0, -8.7, 18.33], [2.6, -5.1, 20.08], [2.6, -0.89, 20.22], [5.61, -5.18, 19.99], [5.53, -0.87, 20.19], [8.58, -5.18, 19.93], [8.48, -0.85, 20.08], [11.48, -5.02, 20.03], [11.48, -0.91, 20.07], [14.46, -5.02, 19.99], [14.42, -0.83, 20.17], [17.39, -5.05, 20.1], [17.35, -0.87, 20.23], [17.5, 3.38, 20.18], [4.01, -0.24, 1.32], [6.97, -4.47, 1.25], [7.01, -0.24, 1.25], [9.95, -4.46, 1.26], [9.96, -0.24, 1.21], [12.97, -4.45, 1.28], [12.9, -0.24, 1.28], [15.91, -4.44, 1.28], [15.89, -0.22, 1.36], [18.85, -4.45, 1.26], [18.94, -0.22, 1.27], [0.97, -0.24, 1.31], [4.0, -4.46, 1.25], [6.98, -6.56, 3.34], [6.98, -2.35, 3.32], [9.98, -6.56, 3.34], [9.95, -2.35, 3.33], [9.97, 1.88, 3.34], [12.94, -2.34, 3.35], [12.92, 1.88, 3.36], [15.92, -2.33, 3.34], [15.9, 1.88, 3.38], [18.88, -2.33, 3.33], [0.99, -2.33, 3.36], [3.95, -6.56, 3.33], [3.99, -2.34, 3.33], [6.96, -4.44, 5.45], [6.98, -0.23, 5.47], [9.96, -4.44, 5.46], [9.94, -0.23, 5.47], [12.97, -4.44, 5.48], [12.93, -0.22, 5.48], [15.89, -4.44, 5.47], [15.92, -0.2, 5.5], [18.87, -4.43, 5.47], [18.86, -0.2, 5.52], [0.98, -0.21, 5.47], [3.97, -4.44, 5.48], [4.01, -0.22, 5.47], [6.93, -2.34, 7.52], [9.99, -6.54, 7.54], [9.98, -2.33, 7.46], [9.94, 1.88, 7.55], [12.98, -2.32, 7.55], [12.92, 1.88, 7.63], [15.9, -2.3, 7.64], [15.9, 1.92, 7.64], [18.82, -2.3, 7.57], [0.99, -2.3, 7.6], [3.96, -6.54, 7.48], [3.97, -2.32, 7.56], [7.0, -6.54, 7.49], [7.0, -0.26, 9.79], [10.0, -4.46, 9.55], [9.97, -0.28, 9.6], [12.93, -4.43, 9.58], [12.97, -0.14, 9.59], [15.89, -4.57, 9.77], [15.86, -0.04, 9.84], [18.8, -4.45, 9.55], [18.87, -0.25, 9.69], [1.0, -0.11, 9.52], [3.95, -4.46, 9.56], [3.96, -0.19, 9.65], [6.98, -4.42, 9.59], [8.01, -7.2, 11.47], [5.01, -6.54, 11.49], [2.04, -5.88, 11.41], [12.93, -5.53, 11.2], [9.96, -5.0, 11.38], [7.04, -4.41, 11.48], [4.12, -3.72, 11.3], [18.97, 1.0, 11.21], [17.92, -3.97, 11.23], [14.99, -3.46, 11.34], [11.96, -2.79, 11.47], [8.96, -2.07, 11.48], [6.02, -1.38, 11.4], [3.05, -0.87, 11.32], [20.91, -4.56, 11.24], [16.91, -1.07, 11.29], [13.93, -0.56, 11.21], [10.92, 0.12, 11.28], [7.97, 0.65, 11.37], [15.89, 1.56, 11.21], [12.92, 2.35, 11.21], [6.36, 0.18, 12.54], [6.36, -7.64, 12.42], [3.35, -7.05, 12.37], [11.31, 1.76, 12.45], [11.31, -6.07, 12.44], [8.34, -5.48, 12.46], [5.36, -4.87, 12.45], [2.35, -4.28, 12.48], [16.27, 3.34, 12.3], [16.26, -4.48, 12.45], [13.28, -3.86, 12.44], [10.26, -3.26, 12.34], [7.31, -2.65, 12.32], [4.38, -2.06, 12.36], [1.39, -1.47, 12.27], [18.26, -2.25, 12.34], [15.24, -1.69, 12.34], [12.24, -1.06, 12.39], [9.29, -0.44, 12.51], [17.24, 0.53, 12.42], [14.28, 1.2, 12.25], [9.66, -6.6, 13.75], [6.67, -6.02, 13.74], [3.69, -5.42, 13.69], [14.6, -5.01, 13.69], [11.63, -4.4, 13.72], [8.66, -3.8, 13.73], [5.68, -3.18, 13.7], [2.7, -2.57, 13.64], [19.56, -3.42, 13.62], [16.6, -2.79, 13.64], [13.63, -2.18, 13.66], [10.65, -1.59, 13.7], [7.67, -0.99, 13.75], [4.68, -0.38, 13.74], [4.66, -8.25, 13.68], [18.59, -0.59, 13.66], [15.61, 0.0, 13.62], [12.63, 0.62, 13.63], [9.65, 1.24, 13.7], [17.6, 2.22, 13.59], [14.61, 2.8, 13.6], [8.01, 0.72, 14.96], [7.99, -7.12, 14.98], [5.0, -6.53, 14.94], [12.94, 2.3, 14.88], [12.98, -5.54, 14.91], [10.02, -4.94, 14.93], [7.01, -4.35, 14.93], [4.02, -3.74, 14.9], [3.01, -8.78, 14.81], [17.91, -3.96, 14.83], [14.93, -3.34, 14.89], [11.98, -2.71, 14.92], [8.99, -2.12, 14.93], [6.02, -1.52, 14.93], [3.02, -0.93, 14.87], [2.0, -5.94, 14.87], [16.95, -1.12, 14.86], [13.96, -0.5, 14.85], [10.97, 0.11, 14.91], [1.03, -3.12, 14.87], [15.9, 1.7, 14.85], [11.31, -6.05, 16.16], [8.33, -5.47, 16.19], [5.34, -4.9, 16.17], [16.27, -4.48, 16.1], [13.29, -3.85, 16.14], [10.32, -3.24, 16.16], [7.34, -2.67, 16.15], [4.34, -2.06, 16.11], [3.35, -7.08, 16.06], [18.25, -2.25, 16.05], [15.28, -1.64, 16.08], [12.3, -1.03, 16.11], [9.32, -0.46, 16.14], [6.35, 0.14, 16.16], [6.35, -7.66, 16.13], [2.35, -4.29, 16.1], [17.26, 0.55, 16.05], [14.29, 1.18, 16.07], [11.32, 1.78, 16.11], [1.35, -1.43, 16.05], [19.24, -5.08, 16.04], [2.5, -2.35, 1.21], [5.46, -6.57, 1.22], [5.51, -2.38, 1.18], [8.5, -6.55, 1.23], [8.46, -2.38, 1.16], [8.49, 1.9, 1.19], [11.43, -2.38, 1.21], [11.42, 1.89, 1.16], [14.42, -2.35, 1.22], [14.4, 1.88, 1.26], [17.42, -2.32, 1.18], [17.4, 1.87, 1.22], [2.46, -6.57, 1.17], [2.49, -0.22, 3.37], [5.47, -4.45, 3.34], [5.5, -0.23, 3.35], [8.46, -4.45, 3.34], [8.48, -0.24, 3.32], [11.45, -4.45, 3.36], [11.43, -0.23, 3.34], [14.43, -4.45, 3.36], [14.41, -0.23, 3.39], [17.4, -4.43, 3.37], [17.41, -0.22, 3.39], [17.38, 4.0, 3.37], [2.48, -4.44, 3.36], [5.47, -6.55, 5.43], [5.47, -2.33, 5.44], [8.48, -6.56, 5.44], [8.45, -2.33, 5.43], [11.45, -6.56, 5.45], [11.47, -2.33, 5.43], [11.45, 1.88, 5.48], [14.44, -2.33, 5.48], [14.41, 1.89, 5.51], [17.38, -2.3, 5.49], [17.39, 1.9, 5.5], [2.45, -6.53, 5.46], [2.48, -2.32, 5.48], [5.46, -4.43, 7.58], [5.5, -0.22, 7.63], [8.47, -4.43, 7.58], [8.44, -0.24, 7.61], [11.47, -4.44, 7.56], [11.46, -0.22, 7.6], [14.47, -4.46, 7.68], [14.44, -0.19, 7.64], [17.35, -4.44, 7.61], [17.34, -0.14, 7.74], [20.35, -4.43, 7.59], [2.44, -4.4, 7.63], [2.51, -0.21, 7.57], [5.44, -2.32, 9.7], [8.42, -6.57, 9.62], [8.55, -2.34, 9.57], [11.47, -6.57, 9.73], [11.5, -2.35, 9.63], [11.32, 1.8, 9.83], [14.42, -2.27, 9.76], [17.41, -2.36, 9.74], [17.5, 2.07, 9.94], [2.46, -6.54, 9.6], [2.45, -2.24, 9.81], [5.42, -6.52, 9.58]], "top_of_the_easiest_route_A": [[4.07, -2.96, 20.23], [7.05, -7.25, 20.27], [7.02, -2.95, 20.13], [10.07, -7.24, 20.22], [9.94, -2.94, 20.15], [10.05, 1.24, 20.07], [12.95, -2.95, 20.23], [12.98, 1.25, 20.24], [15.9, -2.94, 20.19], [15.91, 1.29, 20.24], [18.9, -2.94, 20.0], [1.04, -3.0, 20.2], [4.07, -7.22, 20.16], [9.65, 1.23, 17.33], [9.64, -6.64, 17.4], [6.63, -6.01, 17.51], [14.61, 2.84, 17.38], [14.6, -4.99, 17.34], [11.64, -4.39, 17.37], [8.69, -3.79, 17.4], [5.67, -3.2, 17.34], [4.65, -8.25, 17.39], [19.56, -3.42, 17.26], [16.62, -2.8, 17.28], [13.67, -2.16, 17.41], [10.69, -1.56, 17.45], [7.67, -1.01, 17.46], [4.68, -0.43, 17.42], [3.65, -5.4, 17.45], [18.61, -0.58, 17.48], [15.66, 0.02, 17.44], [12.64, 0.64, 17.35], [2.67, -2.58, 17.34], [17.58, 2.24, 17.33], [12.95, -5.62, 18.62], [10.05, -4.92, 18.53], [7.0, -4.25, 18.61], [17.94, -3.88, 18.43], [14.98, -3.34, 18.5], [12.02, -2.62, 18.53], [9.03, -2.16, 18.51], [5.99, -1.6, 18.4], [4.98, -6.58, 18.49], [2.0, -6.07, 18.4], [16.96, -1.17, 18.32], [13.97, -0.44, 18.32], [10.95, 0.21, 18.43], [7.99, 0.69, 18.52], [8.03, -7.13, 18.57], [3.89, -3.72, 18.49], [0.98, -3.05, 18.32], [15.96, 1.76, 18.38], [12.97, 2.33, 18.62], [3.01, -0.92, 18.32], [3.0, -8.7, 18.33], [2.6, -5.1, 20.08], [2.6, -0.89, 20.22], [5.61, -5.18, 19.99], [5.53, -0.87, 20.19], [8.58, -5.18, 19.93], [8.48, -0.85, 20.08], [11.48, -5.02, 20.03], [11.48, -0.91, 20.07], [14.46, -5.02, 19.99], [14.42, -0.83, 20.17], [17.39, -5.05, 20.1], [17.35, -0.87, 20.23], [17.5, 3.38, 20.18], [4.02, -0.25, 1.32], [6.97, -4.48, 1.25], [7.02, -0.25, 1.25], [9.95, -4.47, 1.27], [9.96, -0.26, 1.21], [12.97, -4.46, 1.28], [12.9, -0.25, 1.28], [15.92, -4.45, 1.27], [15.89, -0.24, 1.35], [18.86, -4.46, 1.26], [18.94, -0.24, 1.27], [0.98, -0.26, 1.31], [4.01, -4.48, 1.25], [6.99, -6.58, 3.34], [6.99, -2.37, 3.33], [9.97, -6.58, 3.31], [9.95, -2.37, 3.34], [9.97, 1.85, 3.32], [12.94, -2.37, 3.36], [12.93, 1.85, 3.3], [15.94, -2.36, 3.35], [15.92, 1.85, 3.35], [18.9, -2.36, 3.33], [1.01, -2.36, 3.34], [3.96, -6.59, 3.33], [4.0, -2.36, 3.33], [6.98, -4.48, 5.46], [6.99, -0.27, 5.5], [9.97, -4.47, 5.48], [9.96, -0.26, 5.44], [12.96, -4.48, 5.44], [12.94, -0.28, 5.48], [15.92, -4.46, 5.5], [15.93, -0.26, 5.48], [18.87, -4.48, 5.49], [18.91, -0.26, 5.48], [1.01, -0.26, 5.46], [3.98, -4.49, 5.47], [4.04, -0.26, 5.49], [6.95, -2.37, 7.54], [10.01, -6.6, 7.56], [9.98, -2.42, 7.5], [9.98, 1.83, 7.29], [12.99, -2.34, 7.53], [12.89, 1.84, 7.57], [15.92, -2.37, 7.61], [15.94, 1.84, 7.53], [18.87, -2.39, 7.57], [1.03, -2.38, 7.55], [3.97, -6.6, 7.48], [3.99, -2.36, 7.56], [6.99, -6.6, 7.48], [7.1, -0.24, 9.83], [10.02, -4.54, 9.56], [10.02, -0.61, 9.68], [12.96, -4.32, 9.68], [12.95, -0.17, 9.59], [15.79, -4.65, 9.76], [16.01, -0.29, 9.64], [18.89, -4.42, 9.59], [18.92, -0.34, 9.7], [1.0, -0.23, 9.52], [3.98, -4.52, 9.56], [3.96, -0.25, 9.64], [6.93, -4.5, 9.59], [7.98, -7.18, 11.47], [4.99, -6.52, 11.48], [2.02, -5.83, 11.38], [12.96, -5.45, 11.3], [9.96, -5.01, 11.38], [7.04, -4.39, 11.47], [4.11, -3.7, 11.27], [18.92, 1.02, 11.19], [17.94, -3.92, 11.28], [14.97, -3.45, 11.35], [11.96, -2.8, 11.5], [8.95, -2.03, 11.48], [6.01, -1.36, 11.4], [3.02, -0.86, 11.31], [20.86, -4.51, 11.21], [16.89, -1.08, 11.3], [13.89, -0.61, 11.25], [10.85, 0.15, 11.26], [7.94, 0.65, 11.38], [15.93, 1.67, 11.29], [13.02, 2.37, 11.2], [6.32, 0.18, 12.55], [6.32, -7.62, 12.41], [3.33, -7.01, 12.39], [11.35, 1.78, 12.28], [11.3, -6.1, 12.3], [8.32, -5.46, 12.48], [5.34, -4.86, 12.45], [2.33, -4.25, 12.46], [16.26, 3.41, 12.4], [16.27, -4.43, 12.47], [13.27, -3.86, 12.53], [10.26, -3.24, 12.33], [7.29, -2.63, 12.31], [4.36, -2.04, 12.34], [1.37, -1.43, 12.29], [18.24, -2.21, 12.35], [15.22, -1.67, 12.34], [12.23, -1.05, 12.36], [9.26, -0.42, 12.56], [17.21, 0.55, 12.43], [14.25, 1.17, 12.39], [9.66, -6.59, 13.74], [6.66, -6.02, 13.74], [3.68, -5.38, 13.69], [14.62, -5.02, 13.67], [11.61, -4.41, 13.72], [8.66, -3.79, 13.73], [5.67, -3.17, 13.69], [2.68, -2.55, 13.63], [19.57, -3.37, 13.64], [16.59, -2.77, 13.66], [13.61, -2.18, 13.68], [10.64, -1.58, 13.7], [7.65, -0.99, 13.76], [4.66, -0.38, 13.74], [4.65, -8.23, 13.67], [18.58, -0.56, 13.66], [15.6, 0.01, 13.64], [12.62, 0.63, 13.62], [9.64, 1.26, 13.67], [17.59, 2.24, 13.62], [14.61, 2.82, 13.64], [7.98, 0.74, 14.96], [7.98, -7.11, 14.99], [5.0, -6.51, 14.93], [12.94, 2.32, 14.87], [12.97, -5.56, 14.9], [10.03, -4.93, 14.92], [7.0, -4.35, 14.94], [4.01, -3.72, 14.9], [3.02, -8.76, 14.82], [17.92, -3.95, 14.85], [14.94, -3.33, 14.91], [11.96, -2.7, 14.94], [8.98, -2.13, 14.94], [6.02, -1.52, 14.93], [3.02, -0.92, 14.86], [2.0, -5.92, 14.87], [16.94, -1.11, 14.86], [13.96, -0.51, 14.86], [10.98, 0.12, 14.89], [1.02, -3.1, 14.87], [15.91, 1.71, 14.88], [11.31, -6.05, 16.15], [8.32, -5.46, 16.19], [5.33, -4.89, 16.17], [16.26, -4.48, 16.1], [13.29, -3.84, 16.14], [10.31, -3.24, 16.16], [7.33, -2.67, 16.15], [4.33, -2.05, 16.11], [3.34, -7.06, 16.06], [18.25, -2.24, 16.06], [15.28, -1.63, 16.09], [12.3, -1.02, 16.11], [9.32, -0.45, 16.13], [6.34, 0.14, 16.16], [6.34, -7.65, 16.13], [2.34, -4.27, 16.1], [17.26, 0.56, 16.06], [14.28, 1.18, 16.08], [11.31, 1.78, 16.1], [1.35, -1.42, 16.05], [19.24, -5.07, 16.05], [2.51, -2.36, 1.21], [5.47, -6.58, 1.22], [5.52, -2.39, 1.18], [8.5, -6.56, 1.23], [8.47, -2.39, 1.16], [8.5, 1.89, 1.18], [11.43, -2.39, 1.21], [11.42, 1.87, 1.15], [14.42, -2.36, 1.22], [14.41, 1.87, 1.24], [17.42, -2.33, 1.18], [17.4, 1.86, 1.22], [2.47, -6.58, 1.17], [2.51, -0.25, 3.37], [5.48, -4.48, 3.34], [5.51, -0.26, 3.36], [8.47, -4.47, 3.35], [8.48, -0.26, 3.32], [11.46, -4.48, 3.36], [11.44, -0.26, 3.34], [14.44, -4.47, 3.35], [14.42, -0.26, 3.39], [17.41, -4.46, 3.37], [17.43, -0.26, 3.38], [17.39, 3.97, 3.36], [2.5, -4.47, 3.35], [5.48, -6.6, 5.43], [5.48, -2.37, 5.46], [8.49, -6.6, 5.44], [8.46, -2.36, 5.45], [11.42, -6.6, 5.41], [11.46, -2.38, 5.46], [11.5, 1.86, 5.41], [14.45, -2.37, 5.48], [14.42, 1.85, 5.45], [17.41, -2.36, 5.49], [17.42, 1.85, 5.46], [2.48, -6.59, 5.46], [2.52, -2.37, 5.46], [5.47, -4.48, 7.57], [5.54, -0.24, 7.68], [8.48, -4.51, 7.6], [8.53, -0.25, 7.67], [11.53, -4.54, 7.61], [11.42, -0.25, 7.62], [14.41, -4.51, 7.68], [14.45, -0.22, 7.6], [17.36, -4.53, 7.66], [17.43, -0.25, 7.64], [20.38, -4.51, 7.57], [2.47, -4.46, 7.63], [2.52, -0.27, 7.58], [5.44, -2.36, 9.72], [8.36, -6.62, 9.64], [8.49, -2.45, 9.6], [13.17, -6.7, 9.67], [11.55, -2.42, 9.62], [14.46, -2.29, 9.73], [14.59, 1.83, 9.79], [17.43, -2.42, 9.75], [17.41, 1.9, 9.87], [2.52, -6.62, 9.62], [2.45, -2.31, 9.83], [5.42, -6.59, 9.58]]}, "run_times": ["search for forms and paths on the learned potential PET-MAD, 2 runs (302 atoms): 117 to 25,740 s each on 16 vCPUs (AMD EPYC).", "r²SCAN relaxations of forms, paths and saddles in the DFT code, 30 runs (302 atoms): 260 to 32,205 s each on 16 vCPUs (AMD EPYC, AMD EPYC 9755, Intel Xeon, Intel Xeon 6975P-C, Intel Xeon Platinum 8124M, Intel Xeon Platinum 8488C).", "search for forms and paths on the learned potential PET-MAD, 12 runs (127 to 302 atoms): 4 to 4,964 s each on 8 vCPUs (AMD EPYC, Intel Xeon).", "r²SCAN relaxations of forms, paths and saddles in the DFT code (302 atoms): 13,437 s on 32 vCPUs (Intel Xeon).", "r²SCAN single point, with a search for lower electronic states, in the DFT code, 14 runs (302 to 303 atoms): 79 to 121 s each on one H100.", "PBEsol stresses of the perfect crystal, for its lattice, in the DFT code (2 atoms): 5 s on 16 vCPUs (AMD EPYC).", "PBEsol single point, with a search for lower electronic states, in the DFT code, 2 runs (302 atoms): 38 to 39 s each on one H100.", "RPBE stresses of the perfect crystal, for its lattice, in the DFT code (2 atoms): 5 s on 16 vCPUs (AMD EPYC).", "RPBE single point, with a search for lower electronic states, in the DFT code, 2 runs (302 atoms): 45 to 55 s each on one H100.", "PBEsol single point, with a search for lower electronic states, in the DFT code, 4 runs (127 to 303 atoms): 19 to 40 s each on one H200.", "RPBE single point, with a search for lower electronic states, in the DFT code, 4 runs (127 to 303 atoms): 21 to 39 s each on one H200.", "r²SCAN relaxations of forms, paths and saddles in the DFT code, 6 runs (127 atoms): 288 to 810 s each on 8 vCPUs (AMD EPYC, Intel Xeon).", "r²SCAN single point, with a search for lower electronic states, in the DFT code, 9 runs (127 atoms): 36 to 49 s each on one H200.", "r²SCAN single point, with a search for lower electronic states, in the DFT code (128 atoms): 307 s on 16 vCPUs (AMD EPYC)."]}